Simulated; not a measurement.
{"formula": "Ba3Sc2MoO9", "space_group": "P-3m1", "property": "Raman spectrum", "method": {"name": "harmonic modes at Γ, from force constants, Born charges and Raman tensors by perturbation theory in r²SCAN, with Placzek's formula for a powder's areas at 532 nm and 300 K, off resonance", "program": "The DFT code, with our own scripts for the modes, their symmetries and their areas", "known_error": "In our tests on 40 insulators, half of 110 measured Raman lines were met within 1.4%, and nine in ten within 7%; the line of largest area was the one that is measured strongest in 8 of 10 crystals (whose spectra we took from memory), and no efficiency was set against a measured one."}, "notes": ["Strongest means of largest area. Widths aren't calculated, and a narrow line may stand taller.", "Only a few kinds of bond are examined in naming a mode's motion, so it may also stretch others.", "The remaining notes are on the crystal's structure and ground state.", "The gap in r²SCAN is typically 20 to 30% too narrow, by our tests."], "caution": "Some of these results are doubtful; see the notes after them.", "values": {"lines_allowed_by_symmetry": 9, "strongest_line_cm-1": 781, "strongest_line_percent_of_area": 51, "strongest_line_efficiency_1e-9_per_cm_per_sr": 710, "total_efficiency_1e-9_per_cm_per_sr": 1400, "lines": [{"frequency_cm-1": 102, "symmetry": "A1g", "area_percent_of_strongest": 13, "kinetic_energy_and_motion": "Ba 96%"}, {"frequency_cm-1": 103, "symmetry": "Eg", "area_percent_of_strongest": 7, "kinetic_energy_and_motion": "Ba 97%"}, {"frequency_cm-1": 156, "symmetry": "Eg", "area_percent_of_strongest": "<1", "kinetic_energy_and_motion": "O 97%"}, {"frequency_cm-1": 327, "symmetry": "Eg", "area_percent_of_strongest": 3, "kinetic_energy_and_motion": "Sc 93%; stretches Sc–O"}, {"frequency_cm-1": 348, "symmetry": "A1g", "area_percent_of_strongest": 23, "kinetic_energy_and_motion": "Sc 86%"}, {"frequency_cm-1": 418, "symmetry": "Eg", "area_percent_of_strongest": 16, "kinetic_energy_and_motion": "O 99%"}, {"frequency_cm-1": 444, "symmetry": "A1g", "area_percent_of_strongest": 10, "kinetic_energy_and_motion": "O 89%"}, {"frequency_cm-1": 529, "symmetry": "Eg", "area_percent_of_strongest": 24, "kinetic_energy_and_motion": "O 97%; stretches Mo–O and Sc–O"}, {"frequency_cm-1": 781, "symmetry": "A1g", "area_percent_of_strongest": 100, "kinetic_energy_and_motion": "O 99%; stretches Mo–O and Sc–O"}], "optical_modes_by_where_symmetry_allows_them": {"Raman": "4A1g + 5Eg", "infrared": "7A2u + 9Eu", "neither Raman nor infrared": "2A1u + A2g"}, "mean_electronic_permittivity": 4.82}, "structure": {"cell": {"a": 5.819, "c": 7.14}, "sites": [["Ba", "1a", 0, 0, 0], ["Ba", "2d", "1/3", "2/3", 0.326], ["Sc", "2d", "1/3", "2/3", 0.8433], ["Mo", "1b", 0, 0, 0.5], ["O", "3e", 0.5, 0, 0], ["O", "6i", 0.157, 0.843, 0.6545]], "relaxed_in": "r²SCAN", "starting_structure": "a guess, made by putting other elements into another crystal's structure, and relaxing or resizing it with learned potentials"}, "ground_state": {"method": "r²SCAN", "program": "dft", "energy_above_hull_meV_per_atom": 0, "magnetic_order": "none"}, "notes_on_the_results": {"notes": ["In the vibration at 781 cm⁻¹, with the largest move of an atom taken as 0.1 Å, the first-order changes of length include +0.10 Å for Mo–O (1.93 Å long) and −0.11 to 0.00 Å for Sc–O (2.02 to 2.23 Å long, and changing most at 2.23).", "For the three strongest lines, the sites with at least 15% of the kinetic energy are: O2 (99%) in the A1g line at 781 cm⁻¹; O2 (97%) in the Eg line at 529 cm⁻¹; Sc (86%) in the A1g line at 348 cm⁻¹. An element's sites are numbered in the structure's order.", "With a least direct gap of only 2.34 eV in r²SCAN, the Raman strengths are rough, and in our test a gap of 1.2 eV gave ZnO the wrong strongest line. They grow fast as a gap narrows, so any error in the gap shows in them, and a laser of 2.33 eV that is near the real gap, or above it, gives other strengths, by resonance.", "A separate calculation of its harmonic spectrum, by frozen waves, found no imaginary mode at its own wavevectors."]}, "run_times": {"this_property": ["r²SCAN DFPT Γ-point phonons, permittivity and Born charges with their ground state (15 atoms, 100 k-points, further k-points of its own for the field's response): 21 s on 16 vCPUs (AMD EPYC).", "r²SCAN DFPT Raman tensors and χ⁽²⁾ with their ground state (15 atoms, 4×4×4 k-mesh, further k-points of its own for the field's response): 51 s on 16 vCPUs (Intel Xeon).", "Together these used 19 vCPU-minutes."]}}